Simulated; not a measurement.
{"series": "Ordered monolayers: R = 1H,1H,2H,2H-perfluorohexyl; bare α-Al₂O₃(0001); 2.56 molecules per nm²", "what_changes": "the head", "about": "These values are gathered from the members' own records, and the series may have further members that aren't given here. A pair of members is compared in the methods that have both. The methods disagree on it if two put it in opposite orders, each by more than any stated margin, and it's otherwise too close to tell if one is within that margin. Signs are counted likewise. A percentage is null where the mean size is within the margin. Agreement between methods doesn't show that they're right.", "quantities": [{"quantity": "the energy of the equation, per molecule, in eV", "methods_and_checks": ["Plane-wave PAW DFT in VASP 6.6.1, at 0 K with no vibrations. rev-vdW-DF2 relaxed the structures, and r²SCAN+rVV10, optB88-vdW and BEEF-vdW are single points on those. These calculations missed our marks against measured monolayers, as their changes of work function are off by 69 to 87%, mostly too negative, and their energies are unchecked. A second, harder search of 55 random layers found a packing over 0.1 eV lower for 3 of them, by up to 0.3 eV (16%). It moved their changes of work function, which depend strongly on the packing, by about 0.14 eV (12%) on average, and by up to 1.6 eV."], "members": [{"member": "R–COOH → RCOO* + H*", "note": "One of the face's Al has moved by 1.4 Å under the layer, and the values include that change of the face.", "rev-vdW-DF2": -2.65, "r²SCAN+rVV10": -2.91, "optB88-vdW": -3.07, "BEEF-vdW": -2.58}, {"member": "R–PO(OH)₂ → RPO₃H* + H*", "note": "Protons moved as it relaxed. In each cell the molecules have given 2 to the face, where by the equation they give 1. The values are of the relaxed structure. One of the face's Al has moved by 2.0 Å under the layer, and the values include that change of the face.", "rev-vdW-DF2": -4.66, "r²SCAN+rVV10": -5.09, "optB88-vdW": -5.08, "BEEF-vdW": -4.34}, {"member": "R–SH → RS* + H*", "rev-vdW-DF2": -2.21, "r²SCAN+rVV10": -2.5, "optB88-vdW": -2.61, "BEEF-vdW": -1.89}], "agreement": {"margin": 0.1, "all methods": {"on_each_member's_sign": {"agree": 3, "disagree": 0}, "on_each_pair's_order": {"agree": 3, "disagree": 0}}, "r²SCAN+rVV10 against rev-vdW-DF2": {"on_each_member's_sign": {"agree": 3, "disagree": 0}, "on_each_pair's_order": {"agree": 3, "disagree": 0}, "mean_difference": -0.327, "mean_absolute_difference_as_percent_of_the_mean_size": 10.3, "mean_absolute_difference_in_changes_between_members_as_percent_of_their_mean_size": 6.9}, "optB88-vdW against rev-vdW-DF2": {"on_each_member's_sign": {"agree": 3, "disagree": 0}, "on_each_pair's_order": {"agree": 3, "disagree": 0}, "mean_difference": -0.413, "mean_absolute_difference_as_percent_of_the_mean_size": 13.0, "mean_absolute_difference_in_changes_between_members_as_percent_of_their_mean_size": 0.8}, "BEEF-vdW against rev-vdW-DF2": {"on_each_member's_sign": {"agree": 3, "disagree": 0}, "on_each_pair's_order": {"agree": 3, "disagree": 0}, "mean_difference": 0.237, "mean_absolute_difference_as_percent_of_the_mean_size": 7.5, "mean_absolute_difference_in_changes_between_members_as_percent_of_their_mean_size": 10.2}}}, {"quantity": "the change of work function, in eV", "methods_and_checks": ["Plane-wave PAW DFT in VASP 6.6.1, at 0 K with no vibrations. rev-vdW-DF2 relaxed the structures, and r²SCAN+rVV10, optB88-vdW and BEEF-vdW are single points on those. These calculations missed our marks against measured monolayers, as their changes of work function are off by 69 to 87%, mostly too negative, and their energies are unchecked. A second, harder search of 55 random layers found a packing over 0.1 eV lower for 3 of them, by up to 0.3 eV (16%). It moved their changes of work function, which depend strongly on the packing, by about 0.14 eV (12%) on average, and by up to 1.6 eV."], "members": [{"member": "R–COOH → RCOO* + H*", "note": "One of the face's Al has moved by 1.4 Å under the layer, and the values include that change of the face.", "rev-vdW-DF2": -0.64, "r²SCAN+rVV10": -0.65, "optB88-vdW": -0.64, "BEEF-vdW": -0.6}, {"member": "R–PO(OH)₂ → RPO₃H* + H*", "note": "Protons moved as it relaxed. In each cell the molecules have given 2 to the face, where by the equation they give 1. The values are of the relaxed structure. One of the face's Al has moved by 2.0 Å under the layer, and the values include that change of the face.", "rev-vdW-DF2": 0.47, "r²SCAN+rVV10": 0.56, "optB88-vdW": 0.48, "BEEF-vdW": 0.57}, {"member": "R–SH → RS* + H*", "rev-vdW-DF2": 0.16, "r²SCAN+rVV10": 0.22, "optB88-vdW": 0.16, "BEEF-vdW": 0.21}], "agreement": {"margin": 0.3, "all methods": {"on_each_member's_sign": {"agree": 2, "disagree": 0, "too_close_to_tell": 1}, "on_each_pair's_order": {"agree": 3, "disagree": 0}}, "r²SCAN+rVV10 against rev-vdW-DF2": {"on_each_member's_sign": {"agree": 2, "disagree": 0, "too_close_to_tell": 1}, "on_each_pair's_order": {"agree": 3, "disagree": 0}, "mean_difference": 0.0467, "mean_absolute_difference_as_percent_of_the_mean_size": 12.6, "mean_absolute_difference_in_changes_between_members_as_percent_of_their_mean_size": 9.0}, "optB88-vdW against rev-vdW-DF2": {"on_each_member's_sign": {"agree": 2, "disagree": 0, "too_close_to_tell": 1}, "on_each_pair's_order": {"agree": 3, "disagree": 0}, "mean_difference": 0.00333, "mean_absolute_difference_as_percent_of_the_mean_size": 0.8, "mean_absolute_difference_in_changes_between_members_as_percent_of_their_mean_size": 0.9}, "BEEF-vdW against rev-vdW-DF2": {"on_each_member's_sign": {"agree": 2, "disagree": 0, "too_close_to_tell": 1}, "on_each_pair's_order": {"agree": 3, "disagree": 0}, "mean_difference": 0.0633, "mean_absolute_difference_as_percent_of_the_mean_size": 15.0, "mean_absolute_difference_in_changes_between_members_as_percent_of_their_mean_size": 5.4}}}]}